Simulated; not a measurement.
{"material": "amorphous Si₁₉Ge₆Te₄₀.₅Se₃₄.₅", "family": "chalcogenide glasses", "design": {"Ge": 6, "As": 0, "Sb": 0, "Si": 19, "Ga": 0, "chalcogens": {"Te": 54, "Se": 46}}, "nominal_atomic_percent": {"Si": 19, "Ge": 6, "Te": 40.5, "Se": 34.5}, "method": "One small cell of this glass, which a learned potential quenched from the melt. r²SCAN-D3 in the DFT code relaxed the atoms without spin, in a cell whose volume the potential had set, and HSE06 was run on the result. A gap lies between a cell's highest filled and lowest empty levels at Γ. The gap without tail states leaves about four orbitals per hundred atoms out of each band. The formation energy is from the elements' crystals, with no correction. The quench is many orders of magnitude faster than any real melt's, and the glass has no hydrogen or pores, so a deposited film may be denser or lighter. This composition may crystallise or unmix when it is really melted. In tests r²SCAN-D3 lowered the potential's resting cells by 20 to 75 meV/atom, so the potential's structures are approximate.", "check_against_measurements": "None of these values has been checked against measurements.", "atoms_in_the_cell": {"Ge": 5, "Se": 27, "Si": 15, "Te": 32}, "shows_crystalline_order": false, "formation_energy_ev_per_atom": -0.146, "r2scan_gap_ev": 0.834, "r2scan_gap_without_tail_states_ev": 1.412, "hse06_gap_ev": 1.167, "hse06_gap_without_tail_states_ev": 1.888, "relaxation": {"converged": true, "steps": 22, "energy_change_ev": -1.914, "largest_force_left_ev_per_angstrom": 0.03}, "structure_from_the_learned_potential": {"cubic_cell_side_angstrom": 14.06, "positions_angstrom": {"Ge": [[3.173, 13.6, 4.082], [0.422, 9.579, 7.016], [6.797, 9.819, 1.262], [10.014, 11.63, 0.232], [10.482, 5.341, 1.235]], "Se": [[11.862, 7.297, 1.257], [8.322, 1.97, 5.418], [7.685, 13.082, 9.536], [4.518, 7.058, 4.058], [3.991, 10.385, 13.121], [1.971, 11.54, 3.846], [1.981, 7.809, 11.803], [8.592, 6.361, 0.197], [12.607, 8.936, 5.696], [2.524, 8.905, 6.081], [7.669, 6.101, 7.446], [10.207, 8.6, 8.81], [6.013, 5.406, 11.436], [13.961, 8.241, 8.918], [9.982, 9.6, 12.827], [11.441, 5.722, 7.233], [11.801, 2.035, 5.063], [10.48, 1.668, 8.684], [4.75, 6.838, 0.292], [4.156, 6.889, 8.667], [9.077, 9.464, 2.301], [6.873, 2.791, 8.789], [3.177, 10.683, 9.326], [6.09, 1.357, 2.495], [11.196, 12.357, 10.444], [6.081, 9.54, 7.443], [9.831, 4.789, 3.482]], "Si": [[9.868, 13.541, 9.017], [3.132, 8.345, 13.721], [9.679, 6.386, 8.537], [3.891, 9.013, 7.919], [0.301, 12.7, 4.872], [9.911, 2.525, 3.83], [6.699, 0.986, 10.187], [6.333, 7.588, 8.596], [2.501, 9.998, 11.409], [10.212, 1.16, 6.448], [7.7, 13.83, 2.152], [7.574, 3.94, 10.665], [12.067, 7.879, 7.654], [3.401, 6.545, 2.135], [9.883, 8.221, 0.57]], "Te": [[1.668, 8.312, 1.69], [5.991, 4.997, 3.917], [10.349, 12.71, 6.676], [4.335, 0.151, 10.45], [9.776, 1.183, 1.665], [2.543, 4.048, 10.04], [3.44, 0.828, 7.926], [11.709, 3.489, 13.944], [5.658, 10.856, 3.487], [7.841, 12.33, 4.184], [4.587, 3.337, 5.601], [13.409, 5.263, 12.684], [3.984, 0.166, 1.671], [3.214, 3.474, 12.643], [2.307, 4.602, 6.468], [13.745, 10.892, 0.002], [7.323, 12.36, 0.086], [0.564, 11.62, 11.568], [7.118, 7.712, 10.985], [13.81, 3.884, 10.25], [10.689, 13.712, 12.54], [7.6, 2.007, 12.303], [12.232, 12.352, 3.554], [4.816, 13.313, 6.129], [1.387, 1.462, 13.297], [2.303, 4.265, 2.121], [13.516, 13.329, 1.271], [1.136, 1.018, 4.739], [9.882, 4.953, 10.619], [13.996, 1.137, 11.004], [0.2, 12.15, 7.344], [0.782, 5.089, 4.253]]}}, "structure_relaxed_by_dft": {"cubic_cell_side_angstrom": 14.06, "positions_angstrom": {"Ge": [[3.374, 13.913, 4.355], [0.312, 9.597, 7.052], [7.098, 9.897, 0.906], [10.507, 11.761, 0.087], [10.466, 5.457, 1.39]], "Se": [[11.81, 7.387, 1.808], [8.365, 1.993, 5.457], [7.728, 12.899, 9.402], [4.751, 6.941, 4.083], [4.025, 10.315, 13.111], [2.311, 11.808, 3.994], [1.881, 7.788, 12.021], [8.738, 6.588, 0.227], [12.597, 8.913, 5.596], [2.428, 8.923, 6.155], [7.486, 5.877, 7.414], [10.033, 8.471, 8.683], [6.147, 5.328, 11.445], [13.711, 8.22, 8.872], [10.302, 9.621, 12.951], [11.275, 5.722, 6.948], [11.818, 2.068, 5.096], [10.532, 1.323, 8.606], [4.675, 6.723, 0.316], [4.049, 6.74, 8.874], [9.067, 9.701, 2.421], [6.746, 2.58, 8.849], [2.901, 10.49, 9.376], [6.136, 1.681, 1.982], [11.277, 11.835, 9.901], [5.909, 9.344, 7.456], [9.521, 4.72, 3.468]], "Si": [[9.904, 13.177, 8.718], [3.15, 8.339, 13.866], [9.546, 6.244, 8.389], [3.747, 8.839, 8.024], [0.52, 12.772, 5.013], [9.911, 2.523, 3.87], [6.877, 0.784, 10.253], [6.242, 7.398, 8.626], [2.39, 9.964, 11.546], [10.247, 0.997, 6.364], [7.547, 13.949, 1.956], [7.647, 3.779, 10.615], [11.901, 7.843, 7.491], [3.421, 6.571, 2.242], [9.997, 8.431, 0.802]], "Te": [[1.88, 8.529, 1.963], [5.849, 4.703, 4.064], [10.135, 12.543, 6.275], [4.615, 13.782, 10.791], [9.868, 0.929, 1.887], [2.694, 3.235, 9.475], [3.329, 0.468, 8.523], [11.784, 3.67, 0.086], [5.37, 10.654, 2.811], [7.087, 12.407, 4.028], [3.999, 3.304, 5.779], [13.293, 5.757, 13.087], [3.89, 0.486, 1.862], [3.42, 3.141, 11.997], [2.209, 5.234, 6.245], [13.894, 11.181, 0.237], [7.581, 12.478, 13.97], [0.457, 11.585, 11.661], [7.171, 7.61, 10.963], [13.723, 4.728, 10.544], [11.176, 13.309, 11.989], [7.935, 1.877, 12.245], [12.589, 12.4, 3.494], [5.298, 13.744, 6.124], [1.141, 1.89, 13.24], [2.216, 4.353, 2.228], [13.907, 13.705, 1.42], [1.285, 1.132, 5.231], [9.93, 4.748, 10.368], [13.484, 2.027, 11.155], [0.155, 12.149, 7.418], [0.405, 5.121, 4.079]]}}, "run_times": ["a learned potential's quench at 0.5 K/ps in LAMMPS, 4 melts to a run, 4 runs (400 atoms): 6,054 to 11,433 s each on 4 vCPUs (AMD EPYC).", "a learned potential's quench of 6 small cells in LAMMPS (79 atoms): 412 s on 4 vCPUs (AMD EPYC).", "r²SCAN-D3 relaxation, 6 runs (79 to 81 atoms): 127 to 651 s each on 16 vCPUs (AMD EPYC, Intel Xeon).", "r²SCAN-D3 single point, 6 runs (79 to 81 atoms): 8 to 21 s each on 16 vCPUs (AMD EPYC).", "HSE06 single point, 6 runs (79 to 81 atoms): 40 to 56 s each on 16 vCPUs (AMD EPYC)."]}